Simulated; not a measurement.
{"material": "I4/mmm Bi₂O₂Se(112) on F-43m BN(110)", "family": "junctions of semiconductors and insulators", "design": {"substrate": "BN F-43m", "film": "Bi2O2Se", "fit": 1}, "method": "One abrupt interface between two stoichiometric slabs in vacuum, at 0 K, with the film strained to the substrate. Indices are on the axes of each space group's standard setting. Each crystal was relaxed beforehand in r²SCAN+rVV10 in VASP. The learned potential PET-MAD ranked its faces and endings, and with D3 chose the arrangement, and but for magnetic metals and some other magnets set the film's thinning and inner displacements and each slab's far face, which DFT holds as they are. r²SCAN+rVV10 in our DFT code (PAW, 480 eV, dipole correction) relaxed up to 6 Å on each side of the interface, and the same atoms of each slab alone, for up to three pairs of endings. The values are those of the pair with the highest work of separation less the cost of its two cuts, which is the potential's less what the bare slabs gain in DFT. Band edges are those of the unstrained bulk crystals in HSE06, plus any spin–orbit shift, lined up by the atoms' potentials in each slab's middle, and followed to the interface along any field there. The spin–orbit shifts of Bi₂O₂Se are HSE06's own, on that build. They're how far the whole zone's edges move, against the mean potential, when the coupling is turned on.", "check_against_measurements": {"summary": "The valence offsets were compared with published measurements on 103 pairs, whatever face was measured, and the conduction offsets on 40, many of them derived from measured gaps. They were 0.91 and 0.93 eV off (root mean square). Half of the valence offsets were within 0.38 eV, but 19 missed by over 1 eV, and the worst by 3.9 eV. Sorted afterwards, those with a face that is said to be made neutral by a partly filled plane, or with a warning of a field, did no better than predicting no change, and those with a gap of over 6 eV were about 1.2 eV off. The work and the dipole are unchecked. About a fifth of the library was added after this comparison: most of its magnets, ordered alloys and semimetals, every crystal of over 24 atoms, and those with Pr, Nd or a noble gas.", "properties": {"valence offset": {"bar": "missed, with a mean error in a change of 0.92 eV, against a bar of 0.35 and 1.76 for predicting no change", "least_change_taken_as_resolved": "0.95 eV"}, "conduction offset": {"bar": "missed, with a mean error in a change of 0.70 eV, against a bar of 0.35 and 1.42 for predicting no change", "least_change_taken_as_resolved": "0.95 eV"}}}, "known_limit": "Our DFT code often warns that a k-mesh, which is shifted off Γ, lacks the crystal's symmetry. For 107 bulk crystals with that warning, the HSE06 gaps were within 0.1 eV of VASP's. Its effect on the slabs is untested.", "warnings": ["Nothing tests how far the two crystals would react in time, or whether this interface could be grown. Other faces, endings or oxygen contents can give very different values."], "caution": "Some of these results are doubtful; see the notes after them.", "substrate": {"formula": "BN", "space_group": "F-43m", "lattice_lengths_A": [3.611, 3.611, 3.611], "face": "(110)", "cells_in_the_ending": 1, "outer_planes_before_relaxing": "BN, BN at 1.3 Å, BN at 2.6 Å", "on_the_relaxed_bare_face": "each element's outermost atom lies at a depth of 0.0 Å for N and 0.2 Å for B", "hse06_gap_eV": 5.79, "r2scan_rvv10_gap_without_spin_orbit_coupling_eV": 4.96, "spin_orbit_coupling_included": false, "bare_ionisation_energy_eV": 8.0, "bare_electron_affinity_eV": 2.21}, "film": {"formula": "Bi2O2Se", "space_group": "I4/mmm", "lattice_lengths_A": [3.884, 3.884, 12.224], "face": "(112)", "cells_in_the_ending": 1, "outer_planes_before_relaxing": "Bi, O₂Se at 0.7 Å, Bi at 1.5 Å, Bi at 2.5 Å", "on_the_relaxed_bare_face": "each element's outermost atom lies at a depth of 0.0 Å for Bi, 0.3 Å for O and 0.4 Å for Se", "note": "The lattice lengths are the unstrained crystal's, and the bare levels the strained film's.", "hse06_gap_eV": 0.86, "r2scan_rvv10_gap_without_spin_orbit_coupling_eV": 0.85, "spin_orbit_coupling_included": true, "bare_ionisation_energy_eV": 5.27, "bare_electron_affinity_eV": 4.42}, "fit": "2 cells of Bi₂O₂Se(112) on 8 of BN(110), with [1-31] along [3-3-2], in 73.7 Å² and 266 atoms; the film is strained by +2.6% and −2.4% in the plane and +0.3% along its normal", "values": {"valence_offset_eV": 2.74, "conduction_offset_eV": -2.19, "work_of_separation_J_per_m2": 0.37, "shortest_distance_across_A": 2.99, "interface_dipole_eV": 0.02, "alignment": "straddling (type I), with the lower conduction edge in Bi₂O₂Se and the higher valence edge in Bi₂O₂Se"}, "standard_errors": {}, "definitions": {"valence_offset_eV": "The film's valence edge less the substrate's.", "conduction_offset_eV": "The film's conduction edge less the substrate's.", "work_of_separation_J_per_m2": "The energy to part the interface into two relaxed slabs, with the film still strained.", "shortest_distance_across_A": "The shortest distance between an atom of the substrate and one of the film.", "interface_dipole_eV": "How far joining raises the film's levels against the substrate's, from where a common vacuum level puts them."}, "search": ["the learned potential PET-MAD, with D3's dispersion, relaxed 32 placings, and has a work of separation of 0.42 J/m² for this one", "BN ends, before relaxing and in one cell of its face, in BN, BN at 1.3 Å, BN at 2.6 Å", "Bi₂O₂Se ends, before relaxing and in one cell of its face, in Bi, O₂Se at 0.7 Å, Bi at 1.5 Å, Bi at 2.5 Å"], "other_endings": [], "bonding": "shortest distance across 2.99 Å (Bi–N, the film's atom first); contacts within 1.17 times their covalent radii and 0.7 Å of both atoms' shortest: none", "structure": {"cell_A": [[-7.659, -3.611, 0.0], [5.106, -7.221, 0.0], [0.0, 0.0, 50.4]], "symbols": "B N B N B N B N B N B N B N B N B N B N B N B N B N B N B N B N B N B N B N B N B N B N B N B N B N B N B N B N B N B N B N B N B N B N B N B N B N B N B N B N B N B N B N B N B N B N B N B N B N B N B N B N B N B N B N B N B N B N B N B N B N B N B N B N B N B N B N B N B N B N B N B N B N B N B N B N B N B N B N B N B N B N B N B N B N B N B N B N Bi O O Se Bi Bi O O Se Bi Bi O O Se Bi Bi O O Se Bi Bi O O Se Bi Bi O O Se Bi Bi O O Se Bi Bi O O Se Bi Bi O O Se Bi Bi O O Se Bi Bi O O Se Bi Bi O O Se Bi Bi O O Se Bi Bi O O Se Bi Bi O O Se Bi Bi O O Se Bi Bi O O Se Bi Bi O O Se Bi", "substrate_atoms": 176, "positions_from_the_learned_potential_A": [[-0.0, -7.41, 7.42], [1.28, -8.07, 7.2], [-3.83, -1.81, 8.42], [-5.11, -2.69, 8.44], [-5.11, -3.61, 9.76], [1.28, -8.13, 9.74], [-3.83, -1.81, 11.01], [-5.11, -2.71, 11.01], [0.0, -7.22, 12.29], [1.28, -8.12, 12.29], [-3.83, -1.81, 13.57], [-5.11, -2.71, 13.57], [-5.11, -3.61, 14.84], [1.28, -8.12, 14.84], [-3.83, -1.81, 16.12], [-5.11, -2.71, 16.12], [-5.11, -3.61, 17.37], [1.27, -8.13, 17.4], [-3.83, -1.81, 18.7], [-5.11, -2.69, 18.71], [-5.1, -3.8, 19.74], [1.27, -8.05, 19.94], [-2.55, -3.8, 7.42], [-1.28, -4.46, 7.2], [-1.28, -5.42, 8.42], [-2.55, -6.3, 8.44], [-2.55, -7.22, 9.76], [-1.28, -4.51, 9.74], [-1.28, -5.42, 11.01], [-2.55, -6.32, 11.01], [-2.55, -3.61, 12.29], [-1.28, -4.51, 12.29], [-1.28, -5.42, 13.57], [-2.55, -6.32, 13.57], [-2.55, -7.22, 14.84], [-1.28, -4.51, 14.84], [-1.28, -5.42, 16.12], [-2.55, -6.32, 16.12], [-2.56, -7.23, 17.36], [-1.28, -4.51, 17.38], [-1.28, -5.41, 18.68], [-2.56, -6.3, 18.68], [-2.56, -7.4, 19.7], [-1.28, -4.46, 19.92], [2.55, -7.41, 7.42], [-1.28, -0.85, 7.2], [-1.28, -1.81, 8.42], [-2.55, -2.69, 8.44], [-2.55, -3.61, 9.76], [-1.28, -0.9, 9.74], [-1.28, -1.81, 11.01], [-2.55, -2.71, 11.01], [2.55, -7.22, 12.29], [-1.28, -0.9, 12.29], [-1.28, -1.81, 13.57], [-2.55, -2.71, 13.57], [-2.55, -3.61, 14.84], [-1.28, -0.9, 14.84], [-1.28, -1.81, 16.12], [-2.55, -2.71, 16.12], [-2.55, -3.61, 17.36], [-1.28, -0.91, 17.39], [-1.28, -1.81, 18.7], [-2.56, -2.69, 18.7], [-2.55, -3.81, 19.71], [-1.28, -0.85, 19.95], [-0.0, -3.8, 7.42], [1.28, -4.46, 7.2], [1.28, -5.42, 8.42], [-0.0, -6.3, 8.44], [0.0, -7.22, 9.76], [1.28, -4.51, 9.74], [1.28, -5.42, 11.01], [0.0, -6.32, 11.01], [0.0, -3.61, 12.29], [1.28, -4.51, 12.29], [1.28, -5.42, 13.57], [0.0, -6.32, 13.57], [0.0, -7.22, 14.84], [1.28, -4.51, 14.84], [1.28, -5.42, 16.12], [0.0, -6.32, 16.12], [-0.0, -7.23, 17.36], [1.27, -4.51, 17.38], [1.28, -5.41, 18.69], [0.0, -6.29, 18.68], [0.0, -7.38, 19.68], [1.27, -4.45, 19.91], [-0.0, -0.19, 7.42], [-6.38, -4.46, 7.2], [1.28, -1.81, 8.42], [-0.0, -2.69, 8.44], [0.0, -3.61, 9.76], [-6.38, -4.51, 9.74], [-6.38, -5.42, 11.01], [0.0, -2.71, 11.01], [0.0, -0.0, 12.29], [-6.38, -4.51, 12.29], [-6.38, -5.42, 13.57], [0.0, -2.71, 13.57], [0.0, -3.61, 14.84], [-6.38, -4.51, 14.84], [1.28, -1.81, 16.12], [0.0, -2.71, 16.12], [-0.0, -3.62, 17.36], [-6.38, -4.51, 17.39], [1.27, -1.81, 18.69], [-0.01, -2.69, 18.69], [-0.01, -3.8, 19.7], [-6.39, -4.46, 19.96], [-2.55, -7.41, 7.42], [-1.28, -8.07, 7.2], [-1.28, -9.03, 8.42], [-2.55, -9.91, 8.44], [0.0, -0.0, 9.76], [-1.28, -8.13, 9.74], [-1.28, -9.03, 11.01], [-2.55, -9.93, 11.01], [-2.55, -7.22, 12.29], [-1.28, -8.12, 12.29], [-1.28, -9.03, 13.57], [-2.55, -9.93, 13.57], [5.11, -7.22, 14.84], [-1.28, -8.12, 14.84], [-1.28, -9.03, 16.12], [-2.55, -9.93, 16.12], [-0.0, -0.01, 17.37], [-1.28, -8.12, 17.4], [-1.27, -9.03, 18.7], [-2.56, -9.9, 18.71], [-0.01, -0.19, 19.73], [-1.27, -8.04, 19.95], [2.55, -3.8, 7.42], [-3.83, -8.07, 7.2], [3.83, -5.42, 8.42], [2.55, -6.3, 8.44], [2.55, -7.22, 9.76], [-3.83, -8.13, 9.74], [3.83, -5.42, 11.01], [2.55, -6.32, 11.01], [2.55, -3.61, 12.29], [-3.83, -8.12, 12.29], [3.83, -5.42, 13.57], [2.55, -6.32, 13.57], [2.55, -7.22, 14.84], [-3.83, -8.12, 14.84], [3.83, -5.42, 16.12], [2.55, -6.32, 16.12], [2.55, -7.23, 17.37], [-3.83, -8.13, 17.39], [-3.83, -9.02, 18.7], [2.56, -6.29, 18.71], [2.56, -7.4, 19.73], [-3.83, -8.05, 19.94], [-5.11, -3.8, 7.42], [-3.83, -4.46, 7.2], [-3.83, -5.42, 8.42], [-5.11, -6.3, 8.44], [2.55, -3.61, 9.76], [-3.83, -4.51, 9.74], [-3.83, -5.42, 11.01], [-5.11, -6.32, 11.01], [-5.11, -3.61, 12.29], [-3.83, -4.51, 12.29], [-3.83, -5.42, 13.57], [-5.11, -6.32, 13.57], [-5.11, -7.22, 14.84], [-3.83, -4.51, 14.84], [-3.83, -5.42, 16.12], [-5.11, -6.32, 16.12], [2.55, -3.61, 17.37], [-3.83, -4.51, 17.39], [-3.83, -5.42, 18.69], [-5.11, -6.3, 18.69], [2.55, -3.79, 19.7], [-3.83, -4.47, 19.92], [1.61, -2.95, 43.2], [2.31, -7.45, 42.88], [-3.43, -2.79, 42.88], [-6.75, -3.4, 42.84], [-1.52, -1.88, 42.21], [2.12, -5.92, 41.31], [-2.2, -3.17, 40.46], [3.5, -7.74, 40.45], [1.27, -2.75, 40.48], [-2.22, -10.35, 39.75], [-2.5, -1.74, 38.69], [-0.51, -0.78, 37.94], [-1.18, -3.49, 37.94], [-4.67, -3.95, 37.94], [0.81, -2.52, 37.19], [4.32, -6.56, 36.18], [-0.08, -3.79, 35.42], [0.53, -1.08, 35.43], [-2.96, -1.54, 35.43], [-5.14, -3.73, 34.67], [-0.35, -2.35, 33.67], [-6.03, -5.0, 32.91], [0.97, -4.1, 32.92], [3.85, -6.36, 32.91], [1.68, -8.54, 32.16], [-6.3, -3.55, 31.15], [2.07, -4.4, 30.4], [-4.98, -5.3, 30.4], [-0.82, -2.15, 30.4], [3.39, -6.14, 29.65], [1.79, -2.95, 28.64], [2.5, -7.41, 27.88], [-3.27, -2.9, 27.89], [-6.77, -3.35, 27.89], [-1.33, -1.92, 27.12], [2.19, -5.94, 26.04], [-2.2, -3.1, 25.33], [3.5, -7.69, 25.36], [1.33, -2.72, 25.35], [-2.11, -10.34, 24.65], [-2.24, -1.73, 23.57], [-0.34, -0.78, 22.98], [-0.95, -3.36, 22.88], [1.72, -5.74, 23.0], [1.04, -2.33, 22.55], [0.33, -8.37, 43.2], [-4.08, -5.64, 42.88], [2.96, -4.59, 42.88], [-0.37, -5.2, 42.84], [-2.79, -7.29, 42.21], [-4.27, -4.12, 41.31], [-3.48, -8.59, 40.46], [-2.88, -5.93, 40.45], [-0.0, -8.17, 40.48], [-0.94, -4.93, 39.75], [-3.78, -7.15, 38.69], [-1.79, -6.2, 37.94], [-2.45, -8.9, 37.94], [1.71, -5.75, 37.94], [-0.47, -7.94, 37.19], [-2.06, -4.75, 36.18], [-1.36, -9.21, 35.42], [-0.74, -6.5, 35.43], [-4.24, -6.96, 35.43], [1.25, -5.53, 34.67], [-1.63, -7.76, 33.67], [0.36, -6.81, 32.91], [-0.31, -9.51, 32.92], [-2.53, -4.55, 32.91], [-4.7, -6.74, 32.16], [0.08, -5.36, 31.15], [-4.32, -2.6, 30.4], [1.4, -7.11, 30.4], [-2.09, -7.56, 30.4], [-2.99, -4.33, 29.65], [0.51, -8.37, 28.64], [-3.88, -5.61, 27.88], [3.11, -4.7, 27.89], [-0.38, -5.16, 27.89], [-2.59, -7.31, 27.13], [-4.12, -4.15, 26.01], [-3.49, -8.57, 25.38], [-2.87, -5.92, 25.35], [0.04, -8.15, 25.43], [-0.78, -4.93, 24.37], [-3.56, -7.21, 23.59], [-1.66, -6.32, 22.89], [-2.28, -8.88, 23.02], [-4.67, -3.83, 23.03], [-0.32, -8.03, 22.63]], "relaxed_positions_A": [[-0.0, -7.41, 7.42], [1.28, -8.07, 7.2], [-3.83, -1.81, 8.42], [-5.11, -2.69, 8.44], [-5.11, -3.61, 9.76], [1.28, -8.13, 9.74], [-3.83, -1.81, 11.01], [-5.11, -2.71, 11.01], [0.0, -7.22, 12.29], [1.28, -8.12, 12.29], [-3.83, -1.81, 13.57], [-5.11, -2.71, 13.57], [-5.11, -3.61, 14.84], [1.28, -8.12, 14.84], [-3.83, -1.81, 16.12], [-5.11, -2.71, 16.12], [-5.1, -3.62, 17.39], [1.28, -8.13, 17.39], [-3.83, -1.82, 18.72], [-5.11, -2.7, 18.72], [-5.1, -3.8, 19.78], [1.27, -8.07, 19.94], [-2.55, -3.8, 7.42], [-1.28, -4.46, 7.2], [-1.28, -5.42, 8.42], [-2.55, -6.3, 8.44], [-2.55, -7.22, 9.76], [-1.28, -4.51, 9.74], [-1.28, -5.42, 11.01], [-2.55, -6.32, 11.01], [-2.55, -3.61, 12.29], [-1.28, -4.51, 12.29], [-1.28, -5.42, 13.57], [-2.55, -6.32, 13.57], [-2.55, -7.22, 14.84], [-1.28, -4.51, 14.84], [-1.28, -5.42, 16.12], [-2.55, -6.32, 16.12], [-2.55, -7.23, 17.38], [-1.28, -4.52, 17.38], [-1.28, -5.43, 18.71], [-2.55, -6.31, 18.69], [-2.56, -7.4, 19.73], [-1.27, -4.47, 19.92], [2.55, -7.41, 7.42], [-1.28, -0.85, 7.2], [-1.28, -1.81, 8.42], [-2.55, -2.69, 8.44], [-2.55, -3.61, 9.76], [-1.28, -0.9, 9.74], [-1.28, -1.81, 11.01], [-2.55, -2.71, 11.01], [2.55, -7.22, 12.29], [-1.28, -0.9, 12.29], [-1.28, -1.81, 13.57], [-2.55, -2.71, 13.57], [-2.55, -3.61, 14.84], [-1.28, -0.9, 14.84], [-1.28, -1.81, 16.12], [-2.55, -2.71, 16.12], [-2.56, -3.62, 17.38], [-1.27, -0.9, 17.39], [-1.28, -1.82, 18.73], [-2.55, -2.7, 18.71], [-2.55, -3.82, 19.74], [-1.28, -0.85, 19.95], [-0.0, -3.8, 7.42], [1.28, -4.46, 7.2], [1.28, -5.42, 8.42], [-0.0, -6.3, 8.44], [0.0, -7.22, 9.76], [1.28, -4.51, 9.74], [1.28, -5.42, 11.01], [0.0, -6.32, 11.01], [0.0, -3.61, 12.29], [1.28, -4.51, 12.29], [1.28, -5.42, 13.57], [0.0, -6.32, 13.57], [0.0, -7.22, 14.84], [1.28, -4.51, 14.84], [1.28, -5.42, 16.12], [0.0, -6.32, 16.12], [-0.0, -7.23, 17.37], [1.28, -4.51, 17.38], [1.28, -5.43, 18.71], [0.0, -6.3, 18.68], [0.01, -7.39, 19.7], [1.28, -4.46, 19.91], [-0.0, -0.19, 7.42], [-6.38, -4.46, 7.2], [1.28, -1.81, 8.42], [-0.0, -2.69, 8.44], [0.0, -3.61, 9.76], [-6.38, -4.51, 9.74], [-6.38, -5.42, 11.01], [0.0, -2.71, 11.01], [0.0, 0.0, 12.29], [-6.38, -4.51, 12.29], [-6.38, -5.42, 13.57], [0.0, -2.71, 13.57], [0.0, -3.61, 14.84], [-6.38, -4.51, 14.84], [1.28, -1.81, 16.12], [0.0, -2.71, 16.12], [-0.0, -3.62, 17.38], [-6.38, -4.52, 17.39], [1.27, -1.81, 18.72], [-0.0, -2.69, 18.7], [-0.0, -3.81, 19.72], [-6.39, -4.47, 19.96], [-2.55, -7.41, 7.42], [-1.28, -8.07, 7.2], [-1.28, -9.03, 8.42], [-2.55, -9.91, 8.44], [0.0, -0.0, 9.76], [-1.28, -8.13, 9.74], [-1.28, -9.03, 11.01], [-2.55, -9.93, 11.01], [-2.55, -7.22, 12.29], [-1.28, -8.12, 12.29], [-1.28, -9.03, 13.57], [-2.55, -9.93, 13.57], [5.11, -7.22, 14.84], [-1.28, -8.12, 14.84], [-1.28, -9.03, 16.12], [-2.55, -9.93, 16.12], [0.01, -0.01, 17.38], [-1.28, -8.13, 17.39], [-1.27, -9.04, 18.73], [-2.55, -9.92, 18.71], [-0.01, -0.19, 19.76], [-1.27, -8.05, 19.94], [2.55, -3.8, 7.42], [-3.83, -8.07, 7.2], [3.83, -5.42, 8.42], [2.55, -6.3, 8.44], [2.55, -7.22, 9.76], [-3.83, -8.13, 9.74], [3.83, -5.42, 11.01], [2.55, -6.32, 11.01], [2.55, -3.61, 12.29], [-3.83, -8.12, 12.29], [3.83, -5.42, 13.57], [2.55, -6.32, 13.57], [2.55, -7.22, 14.84], [-3.83, -8.12, 14.84], [3.83, -5.42, 16.12], [2.55, -6.32, 16.12], [2.56, -7.23, 17.38], [-3.82, -8.13, 17.39], [-3.82, -9.04, 18.73], [2.56, -6.3, 18.7], [2.55, -7.4, 19.75], [-3.83, -8.06, 19.94], [-5.11, -3.8, 7.42], [-3.83, -4.46, 7.2], [-3.83, -5.42, 8.42], [-5.11, -6.3, 8.44], [2.55, -3.61, 9.76], [-3.83, -4.51, 9.74], [-3.83, -5.42, 11.01], [-5.11, -6.32, 11.01], [-5.11, -3.61, 12.29], [-3.83, -4.51, 12.29], [-3.83, -5.42, 13.57], [-5.11, -6.32, 13.57], [-5.11, -7.22, 14.84], [-3.83, -4.51, 14.84], [-3.83, -5.42, 16.12], [-5.11, -6.32, 16.12], [2.56, -3.62, 17.38], [-3.83, -4.52, 17.38], [-3.83, -5.42, 18.72], [-5.11, -6.3, 18.69], [2.55, -3.79, 19.71], [-3.83, -4.49, 19.93], [1.61, -2.89, 43.29], [2.31, -7.38, 42.96], [-3.43, -2.73, 42.96], [-6.75, -3.33, 42.93], [-1.52, -1.81, 42.3], [2.12, -5.86, 41.4], [-2.2, -3.11, 40.54], [3.51, -7.67, 40.54], [1.28, -2.69, 40.57], [-2.22, -10.28, 39.84], [-2.5, -1.68, 38.78], [-0.51, -0.72, 38.02], [-1.18, -3.43, 38.03], [-4.67, -3.88, 38.03], [0.81, -2.46, 37.27], [4.32, -6.49, 36.27], [-0.08, -3.73, 35.51], [0.53, -1.02, 35.52], [-2.96, -1.48, 35.51], [-5.14, -3.66, 34.76], [-0.35, -2.28, 33.75], [-6.03, -4.94, 33.0], [0.97, -4.03, 33.0], [3.86, -6.3, 33.0], [1.68, -8.48, 32.25], [-6.3, -3.49, 31.24], [2.07, -4.34, 30.48], [-4.98, -5.24, 30.49], [-0.82, -2.09, 30.49], [3.39, -6.07, 29.73], [1.79, -2.89, 28.73], [2.5, -7.35, 27.97], [-3.27, -2.83, 27.98], [-6.76, -3.29, 27.97], [-1.32, -1.84, 27.24], [2.22, -5.88, 26.15], [-2.18, -3.06, 25.43], [3.52, -7.64, 25.46], [1.35, -2.66, 25.41], [-2.12, -10.27, 24.71], [-2.24, -1.68, 23.68], [-0.33, -0.75, 23.06], [-0.97, -3.32, 22.96], [1.75, -5.68, 23.09], [1.03, -2.32, 22.69], [0.33, -8.3, 43.29], [-4.07, -5.58, 42.96], [2.96, -4.53, 42.96], [-0.37, -5.14, 42.93], [-2.79, -7.23, 42.3], [-4.27, -4.06, 41.4], [-3.48, -8.52, 40.54], [-2.88, -5.87, 40.54], [-0.0, -8.11, 40.57], [-0.94, -4.87, 39.84], [-3.77, -7.09, 38.78], [-1.79, -6.14, 38.02], [-2.45, -8.84, 38.03], [1.71, -5.69, 38.03], [-0.46, -7.87, 37.27], [-2.06, -4.69, 36.27], [-1.35, -9.15, 35.51], [-0.74, -6.44, 35.52], [-4.24, -6.9, 35.51], [1.25, -5.47, 34.76], [-1.63, -7.7, 33.75], [0.36, -6.74, 33.0], [-0.31, -9.45, 33.0], [-2.53, -4.49, 33.0], [-4.7, -6.67, 32.25], [0.08, -5.29, 31.24], [-4.31, -2.53, 30.48], [1.4, -7.04, 30.49], [-2.09, -7.5, 30.49], [-2.99, -4.27, 29.73], [0.52, -8.31, 28.73], [-3.88, -5.54, 27.97], [3.11, -4.64, 27.98], [-0.38, -5.1, 27.97], [-2.59, -7.24, 27.24], [-4.1, -4.08, 26.15], [-3.47, -8.49, 25.47], [-2.86, -5.85, 25.44], [0.06, -8.08, 25.5], [-0.81, -4.87, 24.49], [-3.56, -7.15, 23.7], [-1.65, -6.25, 22.98], [-2.28, -8.81, 23.08], [-4.7, -3.75, 23.03], [-0.3, -7.95, 22.77]], "largest_force_eV_per_A": 0.203}, "notes_on_the_results": {"warnings": ["The comparison with measurements had no search of the whole zone, and took every spin–orbit shift from r²SCAN, so it doesn't test how the edges of Bi₂O₂Se are found here."]}, "run_times": ["structure search with the learned potential PET-MAD and D3 (266 atoms): 1,240 s on 16 vCPUs (Intel Xeon).", "r²SCAN+rVV10 potentials and edges of a bulk crystal in our DFT code, 2 runs (2 to 5 atoms): 5 s each on 16 vCPUs (AMD EPYC).", "HSE06 band edges of a bulk crystal in our DFT code, 2 runs (2 to 5 atoms): 6 s each on 16 vCPUs (AMD EPYC).", "r²SCAN+rVV10 relaxation of a slab in our DFT code, 3 runs (90 to 266 atoms): 116 to 1,908 s each on 16 vCPUs (AMD EPYC, Intel Xeon).", "r²SCAN+rVV10 single point of a slab in our DFT code (266 atoms): 1,158 s on 60 vCPUs (Intel Xeon).", "r²SCAN+rVV10 single point of a slab in our DFT code, 2 runs (90 to 176 atoms): 75 to 181 s each on 16 vCPUs (AMD EPYC).", "HSE06 band edges of BN, at listed points and over the zone, in our DFT code (2 atoms): 7 s on 16 vCPUs (AMD EPYC).", "HSE06 band edges of Bi₂O₂Se, at listed points and over the zone, in our DFT code (5 atoms): 14 s on 16 vCPUs (AMD EPYC).", "HSE06 band edges of Bi₂O₂Se over the zone, without and with spin–orbit coupling, each started from r²SCAN, in our DFT code (5 atoms): 34 s on 16 vCPUs (Intel Xeon)."]}